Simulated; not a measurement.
{"formula": "Ca5Au4Ge", "space_group": "P4/mmm", "property": "orbital make-up of the electronic states", "method": {"name": "r²SCAN, with Löwdin's projections of the states", "program": "our DFT code", "known_error": "In our tests on 61 crystals, our DFT code and VASP agreed within 0.05 eV on a centre and 1 point on a share nine times in ten, but another choice of orbitals often changes a share by 10 to 60% of itself, and typically moves a centre by 0.1 eV, or by 0.3 for an early metal's d and 0.7 for a metal's p."}, "notes": ["Our DFT code projects the states on free atoms' orbitals, made orthogonal by Löwdin's method, and our own script averages over energy, so counts and shares are approximate.", "A shell's centre is the mean energy of the middle 80% of its filled states, over all its element's atoms, and its marks are the means around their 10% and 90% points. Its count includes its share of the bonds, so a formally empty shell has one too.", "Energies are from the Fermi level, and states are counted down to −12 eV, or −17 for Ge 4s and Ge 4p. A shell may have gaps between its marks, so its centre is a mean and needn't be a level. Weight in a distant band can pull a mark far out, and the centre too.", "Densities of states are of both spins, and are converged to about 5%, except beside narrow peaks and in dips. Those at the Fermi level are averaged over about 0.1 eV, so beside a steep edge they take in its tail.", "The empty d shell of Ca is projected on for the shares, and not for the counts.", "The d shell of Ca is wide enough to take in part of the neighbours' states, so its weight at the Fermi level can be too high.", "These states are calculated without spin–orbit coupling, which would split Au 5d."], "caution": "Some of these results are doubtful; see the notes after them.", "structure": {"cell": {"a": 3.589, "c": 18.248}, "sites": [["Ca", "1a", 0, 0, 0], ["Ca", "2g", 0, 0, 0.199], ["Ca", "2g", 0, 0, 0.3991], ["Au", "2h", 0.5, 0.5, 0.0983], ["Au", "2h", 0.5, 0.5, 0.2974], ["Ge", "1d", 0.5, 0.5, 0.5]], "relaxed_in": "r²SCAN", "starting_structure": "a guess, made by putting other elements into a known structure and scaling its cell"}, "values": {"filled_shells": {"Au 5d": {"electrons_per_atom": 9.9, "centre_eV": -4.73, "lower_mark_eV": -5.3, "upper_mark_eV": -4.1}, "Ge 4s": {"electrons_per_atom": 1.8, "centre_eV": -8.0, "lower_mark_eV": -9.0, "upper_mark_eV": -4.9}, "Ge 4p": {"electrons_per_atom": 3.6, "centre_eV": -1.75, "lower_mark_eV": -3.6, "upper_mark_eV": -0.6}}, "states_at_the_fermi_level_per_eV_per_atom": 0.56, "mean_states_per_eV_per_atom_in_ranges_from_the_fermi_level": {"−1.5 to 0 eV": 0.37, "−0.3 to 0 eV": 0.53, "0 to 0.3 eV": 0.55, "0 to 1.5 eV": 0.5}, "shares_at_the_fermi_level_percent": {"Ca 3d": 46, "Ge 4p": 7, "Au 5d": 3, "Ge 4s": 1, "the rest": 43}, "states_at_the_fermi_level_per_eV_per_atom_of_its_element": {"Ca 3d": 0.52, "Au 5d": 0.044, "Ge 4s": 0.032, "Ge 4p": 0.41}}, "ground_state": {"method": "r²SCAN", "program": "our DFT code", "energy_above_hull_meV_per_atom": 58, "magnetic_order": "none"}, "notes_on_the_results": {"notes": ["Within 1.5 eV of the Fermi level the density of states, per eV and atom and averaged over about 0.1 eV, is highest (0.59) at −0.05 eV. Within 1.5 eV of the Fermi level it is lowest (0.24) at the lower end of that range.", "The rest of the states lies in shells that aren't named, such as most elements' outer s, or in no orbital, as between the atoms. At the Fermi level it is so large that the named shells are a poor description. Most metals' empty p shells aren't projected on, so their neighbours' counts and shares take in part of that weight."]}, "run_times": {"this_property": ["Our DFT code, r²SCAN single point with density of states, 2 runs (10 atoms, 300 k-points, 1,296-point k-mesh for the density of states): 21 to 22 s each on 16 vCPUs (AMD EPYC).", "Of these, the runs added for the analysis of the shells (methods run: r²SCAN) used 5.6 vCPU-minutes.", "Of these, the runs added for the analysis of the Fermi level (methods run: r²SCAN) used 5.9 vCPU-minutes.", "A calculation may also rest on runs that weren't added for it."]}}